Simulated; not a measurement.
{"formula": "RaGa2Br6", "space_group": "R3", "property": "effective masses", "method": {"name": "r²SCAN+rVV10 without spin–orbit coupling or phonons, as the bare bands' conductivity masses, averaged over each edge's carriers at 300 K", "program": "The DFT code and BoltzTraP2 26.3.1", "known_error": "In our tests against HSE06 with spin–orbit coupling, r²SCAN's mean masses were 8% off for the electrons of 12 semiconductors and 13% off for the holes of nine, which were mostly too light."}, "notes": ["A carrier's mass is the harmonic mean over directions.", "The distance to the next band is the least at one k-point, among the states within 0.1 eV of the edge.", "Spin–orbit coupling on its heavy atoms can change the masses markedly.", "Coordinates of k are in the reciprocal axes of the conventional cell.", "The remaining notes are on the crystal's structure and ground state.", "Nearly all the compounds of Ra from which the hull is built are copies of like elements' compounds, so a missing competing phase is likelier than usual.", "The gap of a halide in r²SCAN+rVV10 is typically 25 to 35% too narrow, by our tests."], "structure": {"cell": {"a": 7.129, "c": 22.142}, "sites": [["Ra", "3a", 0, 0, 0], ["Ga", "3a", 0, 0, 0.2756], ["Ga", "3a", 0, 0, 0.3844], ["Br", "9b", 0.0059, 0.3755, 0.0917], ["Br", "9b", 0.0174, 0.655, 0.9012]], "relaxed_in": "r²SCAN+rVV10", "starting_structure": "a guess, made by putting other elements into another crystal's structure, with its cell estimated from like compounds, by learned potentials and a fit to DFT's volumes"}, "values": {"electron_mass_mₑ": 1.3, "electron_masses_by_direction_mₑ": {"in the ab plane": 1.1, "along c": 3.0}, "electron_density_of_states_mass_mₑ": 1.5, "effective_density_of_conduction_states_at_300_K_per_cm3": 4.5e+19, "conduction_bottom_at": "zone-boundary point k = (0, 0, 1.5)", "distance_to_the_next_conduction_band_eV": 0.81, "hole_mass_mₑ": 2.6, "hole_masses_by_direction_mₑ": {"in the ab plane": 8.7, "along c": 1.1}, "hole_density_of_states_mass_mₑ": 8.1, "effective_density_of_valence_states_at_300_K_per_cm3": 5.8e+20, "valence_top_at": "near k = (0.23, −0.2, 1.47)", "distance_to_the_next_valence_band_eV": 0.96}, "ground_state": {"method": "r²SCAN+rVV10", "program": "dft", "energy_above_hull_meV_per_atom": 35, "magnetic_order": "none"}, "notes_on_the_results": {"notes": ["The valence band comes within 0.02 eV of its top at the zone-boundary point k = (0, 0, 1.5) too."]}, "run_times": {"this_property": ["r²SCAN+rVV10 single point with band energies, 2 runs (9 atoms, 32 k-points): 84 s (bands at 1 k-point) and 99 s (bands at 35 k-points) on 4 vCPUs (Intel Xeon).", "r²SCAN+rVV10 single point with band energies, 4 runs (9 atoms, 32 k-points): from 25 s (bands at 258 k-points) to 82 s (bands at 320 k-points) on 16 vCPUs, summing to 3.5 min.", "BoltzTraP2, band interpolation and Boltzmann transport (9 atoms, 2 bands, 524 irreducible k-points): 4 s on 4 vCPUs (Intel Xeon).", "Together these used 68 vCPU-minutes."]}}